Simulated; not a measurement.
{"series": "Local modes of Sc_Hf–H_i in Hf₀.₅Zr₀.₅O₂ in hafnia's polar orthorhombic form, with Hf and Zr in alternate (001) planes, by charge", "what_changes": "the charge", "about": "These values are gathered from the members' own records, and the series may have further members that aren't given here. A pair of members is compared in the methods that have both. The methods disagree on it if two put it in opposite orders, each by more than any stated margin, and it's otherwise too close to tell if one is within that margin. Signs are counted likewise. A percentage is null where the mean size is within the margin. Agreement between methods doesn't show that they're right.", "quantities": [{"quantity": "the harmonic wavenumber of the highest local vibrational mode of the defect's light atoms and their neighbours, in cm⁻¹", "methods_and_checks": ["Plane-wave PAW DFT in VASP, by finite displacements, in cells of 64 to 224 sites. Each method relaxes the defect itself, on one fixed lattice. A mode counts as local only outside the host's phonon bands, so a defect with none may still vibrate faster than one whose mode lies in a gap between them. Another method's value is for the mode that is highest in r²SCAN, though it may not be that method's own highest. It's r²SCAN's value times their ratio, which may be from a smaller cell or fewer k-points. A small v is a vacancy. For modes of H, r²SCAN passed a check against 43 measured lines, mostly stretches, in Si, Ge, III–V and II–VI compounds and oxides. Taking the anharmonic fundamental where one is given, it was 3.3% off on average and 12% at worst, and its changes between defects in one host were 15% off, with the right sign in all 61 that were over 3%. Ten of those stretches have only a harmonic value, which was 5% too high on average. With the same anharmonic shifts, HSE06 was about 4% off (mostly too high), PBEsol 6% (mostly too low) and RPBE 3%."], "members": [{"member": "-2", "note": "In r²SCAN it lies 97% above the host's phonon bands. The light atom with the largest share is H (98%), which is nearest to Zr at 1.96 Å and Hf at 1.99 Å.", "r²SCAN": 1545.0, "HSE06": 1542.0, "PBEsol": 1487.0, "RPBE": 1534.0}, {"member": "0", "note": "In r²SCAN it lies 362% above the host's phonon bands. The light atom with the largest share is H (94%), which is nearest to O at 0.97 Å and Sc at 2.37 Å.", "r²SCAN": 3618.0, "HSE06": 3691.0, "PBEsol": 3424.0, "RPBE": 3530.0}, {"member": "+1", "note": "In r²SCAN it lies 347% above the host's phonon bands. The light atom with the largest share is H (94%), which is nearest to O at 0.98 Å and Sc at 2.29 Å.", "r²SCAN": 3506.0, "HSE06": 3590.0, "PBEsol": 3277.0, "RPBE": 3417.0}], "agreement": {"margin": 10.0, "all methods": {"on_each_member's_sign": {"agree": 3, "disagree": 0}, "on_each_pair's_order": {"agree": 3, "disagree": 0}}, "HSE06 against r²SCAN": {"on_each_member's_sign": {"agree": 3, "disagree": 0}, "on_each_pair's_order": {"agree": 3, "disagree": 0}, "mean_difference": 51.3, "mean_absolute_difference_as_percent_of_the_mean_size": 1.8, "mean_absolute_difference_in_changes_between_members_as_percent_of_their_mean_size": 4.2}, "PBEsol against r²SCAN": {"on_each_member's_sign": {"agree": 3, "disagree": 0}, "on_each_pair's_order": {"agree": 3, "disagree": 0}, "mean_difference": -160.0, "mean_absolute_difference_as_percent_of_the_mean_size": 5.5, "mean_absolute_difference_in_changes_between_members_as_percent_of_their_mean_size": 8.2}, "RPBE against r²SCAN": {"on_each_member's_sign": {"agree": 3, "disagree": 0}, "on_each_pair's_order": {"agree": 3, "disagree": 0}, "mean_difference": -62.7, "mean_absolute_difference_as_percent_of_the_mean_size": 2.2, "mean_absolute_difference_in_changes_between_members_as_percent_of_their_mean_size": 3.8}}}]}